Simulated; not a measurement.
{"material": "P-43m Cu₃TaTe₄(110) on F-43m AlSb(110)", "family": "junctions of semiconductors and insulators", "design": {"substrate": "AlSb", "film": "Cu3TaTe4", "fit": 1}, "method": "One abrupt interface between two stoichiometric slabs in vacuum, at 0 K, with the film strained to the substrate. Indices are on the axes of each space group's standard setting. Each crystal was relaxed beforehand in r²SCAN+rVV10 in VASP. The learned potential PET-MAD ranked its faces and endings, and with D3 chose the arrangement, and but for magnetic metals and some other magnets set the film's thinning and inner displacements and each slab's far face, which DFT holds as they are. r²SCAN+rVV10 in our DFT code (PAW, 480 eV, dipole correction) relaxed up to 6 Å on each side of the interface, and the same atoms of each slab alone, for up to three pairs of endings. The values are those of the pair with the highest work of separation less the cost of its two cuts, which is the potential's less what the bare slabs gain in DFT. That pair's bare film is then compared, by its shape, with a table, made once beforehand, of the substrates that this library's calculations relaxed for the same cut of its face. Here the most like of them lies clearly above the lowest in a cell that tiles this one, of those with no more paired anions. So the film is also started from that lowest slab, strained to fit, and relaxed and run in the same way as the search's. It ends 0.14 J/m² lower, so the work of separation, the film's bare levels and the dipole are that film's. The field that carries the film's band edges to the interface in the joined cell is still fitted with the search's own film. Band edges are those of the unstrained bulk crystals in HSE06, plus any spin–orbit shift, lined up by the atoms' potentials in each slab's middle, and followed to the interface along any field there. The spin–orbit shifts of AlSb and Cu₃TaTe₄ are from r²SCAN in VASP.", "check_against_measurements": {"summary": "The valence offsets were compared with published measurements on 103 pairs, whatever face was measured, and the conduction offsets on 40, many of them derived from measured gaps. They were 0.91 and 0.93 eV off (root mean square). Half of the valence offsets were within 0.38 eV, but 19 missed by over 1 eV, and the worst by 3.9 eV. Sorted afterwards, those with a face that is said to be made neutral by a partly filled plane, or with a warning of a field, did no better than predicting no change, and those with a gap of over 6 eV were about 1.2 eV off. The work and the dipole are unchecked. About a fifth of the library was added after this comparison: most of its magnets, ordered alloys and semimetals, every crystal of over 24 atoms, and those with Pr, Nd or a noble gas.", "properties": {"valence offset": {"bar": "missed, with a mean error in a change of 0.92 eV, against a bar of 0.35 and 1.76 for predicting no change", "least_change_taken_as_resolved": "0.95 eV"}, "conduction offset": {"bar": "missed, with a mean error in a change of 0.70 eV, against a bar of 0.35 and 1.42 for predicting no change", "least_change_taken_as_resolved": "0.95 eV"}}}, "known_limit": "Our DFT code often warns that a k-mesh, which is shifted off Γ, lacks the crystal's symmetry. For 107 bulk crystals with that warning, the HSE06 gaps were within 0.1 eV of VASP's. Its effect on the slabs is untested.", "warnings": ["Nothing tests how far the two crystals would react in time, or whether this interface could be grown. Other faces, endings or oxygen contents can give very different values."], "caution": "Some of these results are doubtful; see the notes after them.", "substrate": {"formula": "AlSb", "space_group": "F-43m", "lattice_lengths_A": [6.165, 6.165, 6.165], "face": "(110)", "cells_in_the_ending": 1, "outer_planes_before_relaxing": "AlSb, AlSb at 2.2 Å", "on_the_relaxed_bare_face": "each element's outermost atom lies at a depth of 0.0 Å for Sb and 0.8 Å for Al", "hse06_gap_eV": 1.55, "r2scan_rvv10_gap_without_spin_orbit_coupling_eV": 1.45, "spin_orbit_coupling_included": true, "bare_ionisation_energy_eV": 5.07, "bare_electron_affinity_eV": 3.51}, "film": {"formula": "Cu3TaTe4", "space_group": "P-43m", "lattice_lengths_A": [5.907, 5.907, 5.907], "face": "(110)", "cells_in_the_ending": 1, "outer_planes_before_relaxing": "CuTe, CuTaTe₂ at 2.2 Å (the cut goes through a plane of Cu₂Te₂, and leaves it partly filled, with CuTe)", "on_the_relaxed_bare_face": "each element's outermost atom lies at a depth of 0.0 Å for Te, 1.9 Å for Ta and 2.0 Å for Cu", "note": "The lattice lengths are the unstrained crystal's, and the bare levels the strained film's.", "hse06_gap_eV": 1.63, "r2scan_rvv10_gap_without_spin_orbit_coupling_eV": 1.26, "spin_orbit_coupling_included": true, "bare_ionisation_energy_eV": 5.69, "bare_electron_affinity_eV": 4.06}, "fit": "1 cell of Cu₃TaTe₄(110) on 2 of AlSb(110), with [001] along [001], in 53.8 Å² and 92 atoms; the film is strained by +4.4% and +4.4% in the plane and −2.8% along its normal", "values": {"valence_offset_eV": -0.2, "conduction_offset_eV": -0.12, "work_of_separation_J_per_m2": 0.44, "shortest_distance_across_A": 2.53, "interface_dipole_eV": null, "alignment": "between types I and II, as the two conduction edges are nearly level"}, "standard_errors": {}, "definitions": {"valence_offset_eV": "The film's valence edge less the substrate's.", "conduction_offset_eV": "The film's conduction edge less the substrate's.", "work_of_separation_J_per_m2": "The energy to part the interface into two relaxed slabs, with the film still strained.", "shortest_distance_across_A": "The shortest distance between an atom of the substrate and one of the film.", "interface_dipole_eV": "How far joining raises the film's levels against the substrate's, from where a common vacuum level puts them."}, "search": ["the learned potential PET-MAD, with D3's dispersion, relaxed 32 placings, and has a work of separation of 0.62 J/m² for this one, against its own bare slabs", "AlSb ends, before relaxing and in one cell of its face, in AlSb, AlSb at 2.2 Å", "Cu₃TaTe₄ ends, before relaxing and in one cell of its face, in CuTe, CuTaTe₂ at 2.2 Å (the cut goes through a plane of Cu₂Te₂, and leaves it partly filled, with CuTe)"], "other_endings": [], "bonding": "shortest distance across 2.53 Å (Cu–Sb, the film's atom first); contacts within 1.17 times their covalent radii and 0.7 Å of both atoms' shortest: Cu–Sb 1.9 per nm² at 2.53 Å, Cu–Al 1.9 per nm² at 2.56 Å, Te–Al 1.9 per nm² at 2.96 Å", "structure": {"cell_A": [[0.0, 6.165, 0.0], [-8.719, 0.0, 0.0], [0.0, 0.0, 64.0]], "symbols": "Al Sb Al Sb Al Sb Al Sb Al Sb Al Sb Al Sb Al Sb Al Sb Al Sb Al Sb Al Sb Al Sb Al Sb Al Sb Al Sb Al Sb Al Sb Al Sb Al Sb Al Sb Al Sb Te Cu Cu Ta Te Te Te Cu Cu Te Cu Ta Te Te Te Cu Cu Te Cu Ta Te Te Te Cu Cu Te Cu Ta Te Te Te Cu Cu Te Cu Ta Te Te Te Cu Cu Te Cu Ta Te Te Cu Te", "substrate_atoms": 44, "positions_from_the_learned_potential_A": [[-4.37, 0.49, 8.51], [-2.18, 1.73, 7.7], [-2.18, 3.06, 10.02], [-4.36, 4.61, 10.16], [-4.36, 0.02, 12.32], [-2.18, 1.57, 12.28], [-2.18, 3.08, 14.48], [-4.36, 4.62, 14.48], [-4.36, 0.0, 16.66], [-2.18, 1.54, 16.66], [-2.18, 3.08, 18.84], [-4.36, 4.62, 18.84], [-4.36, 0.0, 21.02], [-2.18, 1.54, 21.02], [-2.18, 3.08, 23.2], [-4.36, 4.62, 23.2], [-4.36, 0.01, 25.36], [-2.17, 1.55, 25.39], [-2.24, 3.12, 27.56], [-4.4, 4.65, 27.55], [-4.37, 0.24, 29.55], [-2.06, 1.73, 29.8], [-0.01, 0.49, 8.51], [-6.54, 1.73, 7.7], [-6.54, 3.06, 10.02], [-8.72, 4.61, 10.16], [-0.0, 0.02, 12.32], [-6.54, 1.57, 12.28], [-6.54, 3.08, 14.48], [-8.72, 4.62, 14.48], [0.0, 0.0, 16.66], [-6.54, 1.54, 16.66], [-6.54, 3.08, 18.84], [0.0, 4.62, 18.84], [-8.72, 0.0, 21.02], [-6.54, 1.54, 21.02], [-6.54, 3.08, 23.2], [-8.72, 4.62, 23.2], [-8.7, 0.0, 25.37], [-6.53, 1.56, 25.39], [-6.51, 3.01, 27.64], [-8.69, 4.56, 27.5], [-8.6, 0.42, 29.15], [-6.51, 1.75, 29.98], [-0.17, 4.64, 56.3], [-6.94, 6.09, 55.87], [-0.2, 3.15, 54.14], [-0.22, 0.09, 54.16], [-6.73, 1.68, 54.12], [-2.33, 1.64, 54.22], [-4.57, 4.7, 52.26], [-2.4, 0.04, 52.16], [-6.75, 6.16, 52.13], [-0.23, 4.7, 52.02], [-4.58, 3.16, 50.12], [-4.57, 0.1, 50.12], [-2.41, 1.65, 50.12], [-6.73, 1.65, 50.12], [-0.22, 4.69, 48.19], [-6.75, 0.01, 48.09], [-2.39, 0.02, 48.09], [-4.57, 4.69, 47.99], [-0.22, 3.16, 46.06], [-0.21, 0.1, 46.06], [-6.77, 1.65, 46.06], [-2.37, 1.65, 46.06], [-4.58, 4.69, 44.13], [-2.4, 0.01, 44.03], [-6.75, 0.02, 44.03], [-0.22, 4.69, 43.94], [-4.58, 3.16, 42.01], [-4.57, 0.1, 42.0], [-2.41, 1.65, 42.01], [-6.73, 1.65, 42.0], [-0.22, 4.69, 40.07], [-6.75, 0.01, 39.97], [-2.39, 0.02, 39.98], [-4.57, 4.69, 39.88], [-0.22, 3.16, 37.95], [-0.21, 0.1, 37.94], [-6.77, 1.65, 37.95], [-2.37, 1.65, 37.94], [-4.59, 4.65, 36.08], [-2.41, 6.13, 35.96], [-6.75, 0.02, 35.93], [-0.21, 4.69, 35.81], [-4.59, 3.07, 34.02], [-4.58, 0.05, 33.94], [-2.42, 1.62, 33.93], [-6.7, 1.56, 33.83], [-3.01, 0.46, 31.74], [-4.53, 4.61, 31.78]], "relaxed_positions_A": [[-4.37, 0.49, 8.51], [-2.18, 1.73, 7.7], [-2.18, 3.06, 10.02], [-4.36, 4.61, 10.16], [-4.36, 0.02, 12.32], [-2.18, 1.57, 12.28], [-2.18, 3.08, 14.48], [-4.36, 4.62, 14.48], [-4.36, 0.0, 16.66], [-2.18, 1.54, 16.66], [-2.18, 3.08, 18.84], [-4.36, 4.62, 18.84], [-4.36, 0.0, 21.02], [-2.18, 1.54, 21.02], [-2.18, 3.08, 23.2], [-4.36, 4.62, 23.2], [-4.36, -0.0, 25.37], [-2.18, 1.54, 25.38], [-2.23, 3.08, 27.57], [-4.37, 4.65, 27.57], [-4.29, 0.3, 29.52], [-1.98, 1.82, 29.92], [-0.01, 0.49, 8.51], [-6.54, 1.73, 7.7], [-6.54, 3.06, 10.02], [-8.72, 4.61, 10.16], [-0.0, 0.02, 12.32], [-6.54, 1.57, 12.28], [-6.54, 3.08, 14.48], [-8.72, 4.62, 14.48], [0.0, 0.0, 16.66], [-6.54, 1.54, 16.66], [-6.54, 3.08, 18.84], [0.0, 4.62, 18.84], [-8.72, 0.0, 21.02], [-6.54, 1.54, 21.02], [-6.54, 3.08, 23.2], [-8.72, 4.62, 23.2], [-8.7, 0.01, 25.37], [-6.52, 1.56, 25.39], [-6.51, 3.03, 27.63], [-8.7, 4.56, 27.52], [-8.58, 0.41, 29.19], [-6.48, 1.75, 29.96], [-0.2, 4.6, 56.35], [-6.97, 6.05, 55.91], [-0.22, 3.11, 54.18], [-0.25, 0.05, 54.21], [-6.75, 1.64, 54.17], [-2.35, 1.6, 54.26], [-4.6, 4.65, 52.3], [-2.43, -0.0, 52.2], [-6.77, 6.12, 52.17], [-0.25, 4.66, 52.06], [-4.61, 3.11, 50.17], [-4.6, 0.06, 50.16], [-2.44, 1.61, 50.17], [-6.76, 1.61, 50.17], [-0.25, 4.65, 48.23], [-6.78, -0.03, 48.14], [-2.42, -0.02, 48.14], [-4.6, 4.65, 48.04], [-0.25, 3.11, 46.11], [-0.24, 0.06, 46.11], [-6.8, 1.61, 46.11], [-2.4, 1.61, 46.11], [-4.61, 4.65, 44.18], [-2.42, -0.03, 44.08], [-6.78, -0.02, 44.08], [-0.24, 4.65, 43.98], [-4.61, 3.11, 42.05], [-4.6, 0.06, 42.05], [-2.44, 1.61, 42.05], [-6.76, 1.61, 42.05], [-0.25, 4.65, 40.12], [-6.78, -0.03, 40.02], [-2.42, -0.02, 40.02], [-4.6, 4.65, 39.92], [-0.25, 3.11, 37.99], [-0.24, 0.06, 37.99], [-6.8, 1.61, 37.99], [-2.4, 1.61, 37.99], [-4.61, 4.65, 36.09], [-2.42, 6.13, 35.96], [-6.78, 0.01, 35.95], [-0.23, 4.66, 35.85], [-4.59, 3.06, 34.04], [-4.62, 0.07, 33.97], [-2.44, 1.62, 33.93], [-6.73, 1.6, 33.9], [-3.04, 0.43, 31.74], [-4.68, 4.65, 31.83]], "largest_force_eV_per_A": 0.027}, "notes_on_the_results": {"warnings": ["In the slab of Cu₃TaTe₄, the elements' potentials have shifted from the bulk's by amounts that differ by 0.34 eV, and their mean places its edges.", "Cu₃TaTe₄'s bare levels, and so the dipole, are those of its partly filled plane, and may be far from a real surface's. So may the line-up, where the crystals hardly bond.", "Alone, the slab of Cu₃TaTe₄ has rearranged, moving an atom of Cu by 3.1 Å. Its bare levels are that slab's, and the work is measured against it.", "The joined cell is the search's own, and wasn't started again from the lower bare film, so it may not be the lowest. A lower one would have a higher work, and could have another line-up and dipole.", "The comparison with measurements had each search's own bare slabs and joined cell, so it doesn't test a work that is found this way."], "why_null": "Values of interface_dipole_eV that aren't known to be sound are left out."}, "run_times": ["structure search with the learned potential PET-MAD and D3 (92 atoms): 112 s on 16 vCPUs (Intel Xeon).", "r²SCAN+rVV10 potentials and edges of a bulk crystal in our DFT code, 2 runs (2 to 8 atoms): 8 s each on 16 vCPUs (AMD EPYC).", "HSE06 band edges of a bulk crystal in our DFT code, 2 runs (2 to 8 atoms): 15 to 18 s each on 16 vCPUs (AMD EPYC).", "r²SCAN+rVV10 relaxation of a slab in our DFT code, 3 runs (44 to 92 atoms): 24 to 315 s each on 16 vCPUs (AMD EPYC).", "r²SCAN+rVV10 single point of a slab in our DFT code, 3 runs (44 to 92 atoms): 28 to 195 s each on 16 vCPUs (AMD EPYC).", "r²SCAN+rVV10 relaxation of the film that starts from the table's slab in our DFT code (48 atoms): 253 s on 16 vCPUs (Intel Xeon).", "r²SCAN+rVV10 single point of the film that starts from the table's slab in our DFT code (48 atoms): 92 s on 16 vCPUs (Intel Xeon).", "HSE06 band edges of AlSb, at listed points and over the zone, in our DFT code (2 atoms): 10 s on 16 vCPUs (AMD EPYC).", "HSE06 band edges of Cu₃TaTe₄, at listed points and over the zone, in our DFT code (8 atoms): 28 s on 16 vCPUs (AMD EPYC)."]}